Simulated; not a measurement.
{"formula": "Fr2AgScBr6", "space_group": "Fm-3m", "property": "orbital make-up of the electronic states", "method": {"name": "r²SCAN+rVV10, with Löwdin's projections of the states", "program": "our DFT code", "known_error": "In our tests on 61 crystals, our DFT code and VASP agreed within 0.05 eV on a centre and 1 point on a share nine times in ten, but another choice of orbitals often changes a share by 10 to 60% of itself, and typically moves a centre by 0.1 eV, or by 0.3 for an early metal's d and 0.7 for a metal's p."}, "notes": ["Our DFT code projects the states on free atoms' orbitals, made orthogonal by Löwdin's method, and our own script averages over energy, so counts and shares are approximate.", "A shell's centre is the mean energy of the middle 80% of its filled states, over all its element's atoms, and its marks are the means around their 10% and 90% points. Its count includes its share of the bonds, so a formally empty shell has one too.", "Energies are from the valence-band top, and states are counted down to −12 eV, or −17 for Sc 3d and Br 4p. A shell may have gaps between its marks, so its centre is a mean and needn't be a level. Weight in a distant band can pull a mark far out, and the centre too.", "The shares of the highest filled and the lowest empty state are means over any states that are degenerate with them. Those within 0.3 eV can differ, since a flatter band nearby can outweigh that state.", "The rest of the states lies in shells that aren't named, such as most elements' outer s, or in no orbital, as between the atoms. Most metals' empty p shells aren't projected on, so their neighbours' counts and shares take in part of that weight.", "The d shell of Sc is wide enough to take in part of the neighbours' states, so its weight in the filled states can be too high.", "These states are calculated without spin–orbit coupling, which would split Br 4p.", "The remaining notes are on the crystal's structure and ground state.", "Nearly all the compounds of Fr from which the hull is built are copies of like elements' compounds, so a missing competing phase is likelier than usual.", "r²SCAN+rVV10 puts Cu's and Ag's filled d levels too high, so such a compound's gap is typically 1 to 2 eV too narrow, and can close."], "values": {"filled_shells": {"Ag 4d": {"electrons_per_atom": 9.9, "centre_eV": -1.94, "lower_mark_eV": -3.2, "upper_mark_eV": -0.5}, "Sc 3d": {"electrons_per_atom": 1.6, "centre_eV": null, "lower_mark_eV": null, "upper_mark_eV": -0.7}, "Br 4p": {"electrons_per_atom": 5.6, "centre_eV": -1.68, "lower_mark_eV": -3.3, "upper_mark_eV": -0.6}}, "shares_within_0.3_eV_of_the_valence_band_top_percent": {"Br 4p": 61, "Ag 4d": 34, "Sc 3d": 3, "the rest": 2}, "shares_within_0.3_eV_of_the_conduction_band_bottom_percent": {"Sc 3d": 85, "Br 4p": 9, "the rest": 5}, "shares_of_the_highest_filled_state_percent": {"Br 4p": 66, "Ag 4d": 32, "the rest": 2}, "shares_of_the_lowest_empty_state_percent": {"Sc 3d": 88, "Br 4p": 6, "the rest": 6}}, "structure": {"cell": {"a": 10.96}, "sites": [["Fr", "8c", 0.25, 0.25, 0.25], ["Ag", "4a", 0, 0, 0], ["Sc", "4b", 0.5, 0.5, 0.5], ["Br", "24e", 0.2583, 0, 0]], "relaxed_in": "r²SCAN+rVV10", "starting_structure": "a guess, made by putting other elements into another crystal's structure, with its cell estimated from like compounds, by learned potentials and a fit to DFT's volumes"}, "ground_state": {"method": "r²SCAN+rVV10", "program": "our DFT code", "energy_above_hull_meV_per_atom": 0, "magnetic_order": "none"}, "notes_on_the_results": {"notes": ["Part of Sc 3d lies far down, among the s bands, which pull its lower mark down to −9.4 eV, and can pull its centre too, which comes out at −2.41 eV, so neither is given as a value."]}, "run_times": {"this_property": ["Our DFT code, r²SCAN+rVV10 single point with density of states (10 atoms, 4×4×4 k-mesh, 9×9×9 k-mesh for the density of states): 11 s on 16 vCPUs (AMD EPYC)."]}}